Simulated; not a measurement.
{"series": "Slip in wurtzite InAs", "what_changes": "the fault or slip", "about": "These values are gathered from the members' own records, and the series may have further members that aren't given here. A pair of members is compared in the methods that have both. The methods disagree on it if two put it in opposite orders, each by more than any stated margin, and it's otherwise too close to tell if one is within that margin. Signs are counted likewise. A percentage is null where the mean size is within the margin. Agreement between methods doesn't show that they're right.", "quantities": [{"quantity": "the highest energy on the straight path, in mJ/m²", "methods_and_checks": ["r²SCAN relaxed a member in the DFT code, with plane waves and PAW, and any other functional is a single point on that structure, scaled to its own volume but for HSE06 and TASK. The energy of slip hasn't been checked against measurements."], "members": [{"member": "slip by 1/3[-1 -1 2 3] on (1 1 -2 2)", "note": "In HSE06 the DFT code warned of gap_may_close. That is a numerical caution on a cell with little or no gap, and not a finding.", "r2SCAN": 1407.0, "HSE06": 1424.0, "PBEsol": 1334.0, "LDA": 1421.0}, {"member": "slip by 1/3[-1 2 -1 0] on (1 0 -1 0)", "note": "In HSE06 the DFT code warned of gap_may_close. That is a numerical caution on a cell with little or no gap, and not a finding.", "r2SCAN": 865.0, "HSE06": 899.0, "PBEsol": 753.0, "LDA": 789.0}, {"member": "slip by 1/3[-1 2 -1 0] on (1 0 -1 0), between its closer planes", "note": "In HSE06 the DFT code warned of gap_may_close. That is a numerical caution on a cell with little or no gap, and not a finding.", "r2SCAN": 1491.0, "HSE06": 1510.0, "PBEsol": 1468.0, "LDA": 1557.0}, {"member": "slip by 1/3[1 -1 0 0] on (0 0 0 1), in the glide set", "note": "In HSE06 the DFT code warned of gap_may_close. That is a numerical caution on a cell with little or no gap, and not a finding.", "r2SCAN": 1022.0, "HSE06": 1043.0, "PBEsol": 1007.0, "LDA": 1066.0}, {"member": "slip by 1/3[2 -1 -1 0] on (0 0 0 1), in the shuffle set", "note": "In HSE06 the DFT code warned of gap_may_close. That is a numerical caution on a cell with little or no gap, and not a finding.", "r2SCAN": 865.0, "HSE06": 904.0, "PBEsol": 746.0, "LDA": 781.0}, {"member": "slip by [0 0 0 1] on (1 0 -1 0)", "note": "In HSE06 the DFT code warned of excitonic_instability and gap_may_close. That is a numerical caution on a cell with little or no gap, and not a finding. The straight path has a cusp or a jump between two of its points, so its true top may lie between them.", "r2SCAN": 1219.0, "HSE06": 1285.0, "PBEsol": 1070.0, "LDA": 1108.0}], "agreement": {"margin": 5.0, "all methods": {"on_each_member's_sign": {"agree": 6, "disagree": 0}, "on_each_pair's_order": {"agree": 14, "disagree": 0, "too_close_to_tell": 1}}, "HSE06 against r2SCAN": {"on_each_member's_sign": {"agree": 6, "disagree": 0}, "on_each_pair's_order": {"agree": 14, "disagree": 0, "too_close_to_tell": 1}, "mean_difference": 32.7, "mean_absolute_difference_as_percent_of_the_mean_size": 2.9, "mean_absolute_difference_in_changes_between_members_as_percent_of_their_mean_size": 6.4}, "PBEsol against r2SCAN": {"on_each_member's_sign": {"agree": 6, "disagree": 0}, "on_each_pair's_order": {"agree": 14, "disagree": 0, "too_close_to_tell": 1}, "mean_difference": -81.8, "mean_absolute_difference_as_percent_of_the_mean_size": 7.1, "mean_absolute_difference_in_changes_between_members_as_percent_of_their_mean_size": 20.1}, "LDA against r2SCAN": {"on_each_member's_sign": {"agree": 6, "disagree": 0}, "on_each_pair's_order": {"agree": 14, "disagree": 0, "too_close_to_tell": 1}, "mean_difference": -24.5, "mean_absolute_difference_as_percent_of_the_mean_size": 5.8, "mean_absolute_difference_in_changes_between_members_as_percent_of_their_mean_size": 27.4}}}, {"quantity": "the highest energy on the path that relaxes sideways, in mJ/m²", "methods_and_checks": ["r²SCAN relaxed a member in the DFT code, with plane waves and PAW, and any other functional is a single point on that structure, scaled to its own volume but for HSE06 and TASK. The energy of slip hasn't been checked against measurements."], "members": [{"member": "slip by 1/3[-1 -1 2 3] on (1 1 -2 2)", "note": "In HSE06 the DFT code warned of gap_may_close. That is a numerical caution on a cell with little or no gap, and not a finding.", "r2SCAN": 1298.0, "HSE06": 1309.0, "PBEsol": 1236.0, "LDA": 1324.0}, {"member": "slip by 1/3[-1 2 -1 0] on (1 0 -1 0)", "note": "In HSE06 the DFT code warned of gap_may_close. That is a numerical caution on a cell with little or no gap, and not a finding.", "r2SCAN": 781.0, "HSE06": 798.0, "PBEsol": 709.0, "LDA": 760.0}, {"member": "slip by 1/3[-1 2 -1 0] on (1 0 -1 0), between its closer planes", "note": "In HSE06 the DFT code warned of gap_may_close. That is a numerical caution on a cell with little or no gap, and not a finding.", "r2SCAN": 1367.0, "HSE06": 1374.0, "PBEsol": 1362.0, "LDA": 1451.0}, {"member": "slip by 1/3[2 -1 -1 0] on (0 0 0 1), in the shuffle set", "note": "In HSE06 the DFT code warned of gap_may_close. That is a numerical caution on a cell with little or no gap, and not a finding.", "r2SCAN": 787.0, "HSE06": 827.0, "PBEsol": 670.0, "LDA": 699.0}], "agreement": {"margin": 5.0, "all methods": {"on_each_member's_sign": {"agree": 4, "disagree": 0}, "on_each_pair's_order": {"agree": 5, "disagree": 1}}, "HSE06 against r2SCAN": {"on_each_member's_sign": {"agree": 4, "disagree": 0}, "on_each_pair's_order": {"agree": 6, "disagree": 0}, "mean_difference": 18.8, "mean_absolute_difference_as_percent_of_the_mean_size": 1.8, "mean_absolute_difference_in_changes_between_members_as_percent_of_their_mean_size": 4.6}, "PBEsol against r2SCAN": {"on_each_member's_sign": {"agree": 4, "disagree": 0}, "on_each_pair's_order": {"agree": 5, "disagree": 1}, "mean_difference": -64.0, "mean_absolute_difference_as_percent_of_the_mean_size": 6.0, "mean_absolute_difference_in_changes_between_members_as_percent_of_their_mean_size": 15.2}, "LDA against r2SCAN": {"on_each_member's_sign": {"agree": 4, "disagree": 0}, "on_each_pair's_order": {"agree": 5, "disagree": 1}, "mean_difference": 0.25, "mean_absolute_difference_as_percent_of_the_mean_size": 5.2, "mean_absolute_difference_in_changes_between_members_as_percent_of_their_mean_size": 24.8}}}]}